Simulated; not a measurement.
{"series": "Solutes and the host's own atoms diffusing along the coincidence interface of W(001) with TiN(001)", "what_changes": "the moving element", "about": "These values are gathered from the members' own records, and the series may have further members that aren't given here. A pair of members is compared in the methods that have both. The methods disagree on it if two put it in opposite orders, each by more than any stated margin, and it's otherwise too close to tell if one is within that margin. Signs are counted likewise. A percentage is null where the mean size is within the margin. Agreement between methods doesn't show that they're right.", "quantities": [{"quantity": "activation energy in the easiest direction, in eV", "methods_and_checks": [{"for": ["H", "B", "C", "N", "O", "F", "Mg", "Al", "Si", "P", "S", "Cl", "Ti", "Ni", "Cu", "Mo", "Ru", "Ta", "W's own atoms", "Re"], "about": "r²SCAN forms and saddles in the DFT code, from a learned potential's search, with the other methods as single points on those structures, scaled to their own lattices. They're at 0 K, with one defect in a small periodic cell. Each activation energy counts from the lowest state in its own cell, so an interface that binds the mover can have a higher one than the crystal and still carry more. H, B, C, N and O were made to travel only as interstitials. Guests weren't tried inside the liner or cap. This sort missed its lab check, of activation energies along wires' interfaces. Differences between liners or caps were off by 0.39 eV, or 128% of their measured size. Real liners and caps are often amorphous, and ours are crystals."}, {"for": ["Mn", "Co"], "about": "r²SCAN forms and saddles in the DFT code, from a learned potential's search, with the other methods as single points on those structures, scaled to their own lattices. They're at 0 K, with one defect in a small periodic cell. Each activation energy counts from the lowest state in its own cell, so an interface that binds the mover can have a higher one than the crystal and still carry more. H, B, C, N and O were made to travel only as interstitials. Guests weren't tried inside the liner or cap. This sort missed its lab check, of activation energies along wires' interfaces. Differences between liners or caps were off by 0.39 eV, or 128% of their measured size. Real liners and caps are often amorphous, and ours are crystals."}], "members": [{"member": "H", "r²SCAN": 0.52, "PBEsol": 0.55, "RPBE": 0.5}, {"member": "B", "r²SCAN": 3.23, "PBEsol": 3.25, "RPBE": 2.97}, {"member": "C", "r²SCAN": 1.95, "PBEsol": 1.66, "RPBE": 1.81}, {"member": "N", "note": "For N on a site, at the interface: the host can rebuild around it into a structure that is 0.06 eV lower in r²SCAN, at the relaxations' settings. That was set aside, so its forms here are only metastable.", "r²SCAN": 2.43, "PBEsol": 2.37, "RPBE": 2.23}, {"member": "O", "r²SCAN": 1.75, "PBEsol": 1.64, "RPBE": 1.58}, {"member": "F", "r²SCAN": 2.21, "PBEsol": 2.11, "RPBE": 2.21}, {"member": "Mg", "r²SCAN": 3.44, "PBEsol": 3.25, "RPBE": 3.29}, {"member": "Al", "note": "For Al in place of W, with one W vacancy, at the interface: at its highest point in either direction the two sides have sheared by 0.4 Å, which one defect couldn't do to a wide interface, so that barrier may depend on the cell's width. For Al as an interstitial, or on a site beside an interstitial W atom, at the interface: at its highest point in either direction the two sides have sheared by 0.5 Å, which one defect couldn't do to a wide interface, so that barrier may depend on the cell's width.", "r²SCAN": 3.58, "PBEsol": 3.33, "RPBE": 3.39}, {"member": "Si", "note": "For Si in place of W, with one W vacancy, at the interface: at its highest point in either direction the two sides have sheared by 0.4 Å, which one defect couldn't do to a wide interface, so that barrier may depend on the cell's width.", "r²SCAN": 3.46, "PBEsol": 3.21, "RPBE": 3.12}, {"member": "P", "r²SCAN": 3.19, "PBEsol": 2.85, "RPBE": 2.88}, {"member": "S", "note": "For S as an interstitial, or on a site beside an interstitial W atom, at the interface: at its highest point in either direction the two sides have sheared by 0.4 Å, which one defect couldn't do to a wide interface, so that barrier may depend on the cell's width.", "r²SCAN": 3.0, "PBEsol": 2.65, "RPBE": 2.8}, {"member": "Cl", "note": "For Cl as an interstitial, or on a site beside an interstitial W atom, at the interface: its highest hop along [-100] moves 4 atoms at once, by 6.9 Å in all, in a cell only 9.0 Å wide, so its barrier may depend on that width.", "r²SCAN": 2.8, "PBEsol": 2.72, "RPBE": 2.61}, {"member": "Ti", "note": "For Ti as an interstitial, or on a site beside an interstitial W atom, at the interface: at its highest point in either direction the two sides have sheared by 0.4 Å, which one defect couldn't do to a wide interface, so that barrier may depend on the cell's width.", "r²SCAN": 3.27, "PBEsol": 2.99, "RPBE": 3.07}, {"member": "Mn", "r²SCAN": 2.94, "RPBE": 2.69}, {"member": "Co", "note": "For Co as an interstitial, or on a site beside an interstitial W atom, at the interface: at its highest point in either direction the two sides have sheared by 0.4 Å, which one defect couldn't do to a wide interface, so that barrier may depend on the cell's width.", "r²SCAN": 3.78, "PBEsol": 3.51, "RPBE": 3.47}, {"member": "Ni", "note": "For Ni as an interstitial, or on a site beside an interstitial W atom, at the interface: at its highest point in either direction the two sides have sheared by 0.4 Å, which one defect couldn't do to a wide interface, so that barrier may depend on the cell's width.", "r²SCAN": 3.93, "PBEsol": 3.69, "RPBE": 3.61}, {"member": "Cu", "note": "For Cu as an interstitial, or on a site beside an interstitial W atom, at the interface: at its highest point in either direction the two sides have sheared by 0.4 Å, which one defect couldn't do to a wide interface, so that barrier may depend on the cell's width.", "r²SCAN": 3.89, "PBEsol": 3.74, "RPBE": 3.59}, {"member": "Mo", "note": "For Mo as an interstitial, or on a site beside an interstitial W atom, at the interface: at its highest point in either direction the two sides have sheared by 0.4 Å, which one defect couldn't do to a wide interface, so that barrier may depend on the cell's width. For Mo as an interstitial, or on a site beside an interstitial W atom, at the interface: its highest hop along [010] moves 3 atoms at once, by 7.4 Å in all, in a cell only 9.0 Å wide, so its barrier may depend on that width.", "r²SCAN": 3.6, "PBEsol": 3.29, "RPBE": 3.37}, {"member": "Ru", "note": "For Ru as an interstitial, or on a site beside an interstitial W atom, at the interface: at its highest point in either direction the two sides have sheared by 0.4 Å, which one defect couldn't do to a wide interface, so that barrier may depend on the cell's width. For Ru as an interstitial, or on a site beside an interstitial W atom, at the interface: its highest hop along [010] moves 3 atoms at once, by 7.1 Å in all, in a cell only 9.0 Å wide, so its barrier may depend on that width.", "r²SCAN": 3.65, "PBEsol": 3.44, "RPBE": 3.4}, {"member": "Ta", "note": "For Ta as an interstitial, or on a site beside an interstitial W atom, at the interface: at its highest point in either direction the two sides have sheared by 0.4 Å, which one defect couldn't do to a wide interface, so that barrier may depend on the cell's width. For Ta as an interstitial, or on a site beside an interstitial W atom, at the interface: its highest hop along [010] moves 3 atoms at once, by 7.6 Å in all, in a cell only 9.0 Å wide, so its barrier may depend on that width.", "r²SCAN": 3.6, "PBEsol": 3.33, "RPBE": 3.37}, {"member": "W's own atoms", "r²SCAN": 3.35, "PBEsol": 3.43, "RPBE": 3.04}, {"member": "Re", "note": "For Re as an interstitial, or on a site beside an interstitial W atom, at the interface: at its highest point in either direction the two sides have sheared by 0.4 Å, which one defect couldn't do to a wide interface, so that barrier may depend on the cell's width. For Re as an interstitial, or on a site beside an interstitial W atom, at the interface: its highest hop along [-100] moves 3 atoms at once, by 7.1 Å in all, in a cell only 9.0 Å wide, so its barrier may depend on that width.", "r²SCAN": 3.75, "PBEsol": 3.39, "RPBE": 3.42}], "agreement": {"margin": 0.05, "RPBE against r²SCAN": {"on_each_member's_sign": {"agree": 22, "disagree": 0}, "on_each_pair's_order": {"agree": 213, "disagree": 0, "too_close_to_tell": 18}, "mean_difference": -0.223, "mean_absolute_difference_as_percent_of_the_mean_size": 7.3, "mean_absolute_difference_in_changes_between_members_as_percent_of_their_mean_size": 11.5}, "PBEsol against r²SCAN": {"on_each_member's_sign": {"agree": 21, "disagree": 0}, "on_each_pair's_order": {"agree": 186, "disagree": 6, "too_close_to_tell": 18}, "mean_difference": -0.19, "mean_absolute_difference_as_percent_of_the_mean_size": 6.6, "mean_absolute_difference_in_changes_between_members_as_percent_of_their_mean_size": 16.7}}}, {"quantity": "segregation energy of the lowest state, in eV (negative where it's bound)", "methods_and_checks": [{"for": ["H", "B", "C", "N", "O", "F", "Mg", "Al", "Si", "P", "S", "Cl", "Ti", "Ni", "Cu", "Mo", "Ru", "Ta", "Re"], "about": "r²SCAN forms and saddles in the DFT code, from a learned potential's search, with the other methods as single points on those structures, scaled to their own lattices. They're at 0 K, with one defect in a small periodic cell. Each activation energy counts from the lowest state in its own cell, so an interface that binds the mover can have a higher one than the crystal and still carry more. H, B, C, N and O were made to travel only as interstitials. Guests weren't tried inside the liner or cap. This sort missed its lab check, of activation energies along wires' interfaces. Differences between liners or caps were off by 0.39 eV, or 128% of their measured size. Real liners and caps are often amorphous, and ours are crystals."}, {"for": ["Mn", "Co"], "about": "r²SCAN forms and saddles in the DFT code, from a learned potential's search, with the other methods as single points on those structures, scaled to their own lattices. They're at 0 K, with one defect in a small periodic cell. Each activation energy counts from the lowest state in its own cell, so an interface that binds the mover can have a higher one than the crystal and still carry more. H, B, C, N and O were made to travel only as interstitials. Guests weren't tried inside the liner or cap. This sort missed its lab check, of activation energies along wires' interfaces. Differences between liners or caps were off by 0.39 eV, or 128% of their measured size. Real liners and caps are often amorphous, and ours are crystals."}], "members": [{"member": "H", "r²SCAN": -1.22, "PBEsol": -1.18, "RPBE": -1.15}, {"member": "B", "r²SCAN": -4.18, "PBEsol": -4.18, "RPBE": -3.8}, {"member": "C", "r²SCAN": -2.7, "PBEsol": -2.54, "RPBE": -2.45}, {"member": "N", "note": "For N on a site, at the interface: the host can rebuild around it into a structure that is 0.06 eV lower in r²SCAN, at the relaxations' settings. That was set aside, so its forms here are only metastable.", "r²SCAN": -3.4, "PBEsol": -3.26, "RPBE": -3.15}, {"member": "O", "r²SCAN": -3.96, "PBEsol": -3.72, "RPBE": -3.64}, {"member": "F", "r²SCAN": -5.18, "PBEsol": -4.89, "RPBE": -4.84}, {"member": "Mg", "r²SCAN": -1.32, "PBEsol": -1.26, "RPBE": -1.29}, {"member": "Al", "note": "For Al in place of W, with one W vacancy, at the interface: at its highest point in either direction the two sides have sheared by 0.4 Å, which one defect couldn't do to a wide interface, so that barrier may depend on the cell's width. For Al as an interstitial, or on a site beside an interstitial W atom, at the interface: at its highest point in either direction the two sides have sheared by 0.5 Å, which one defect couldn't do to a wide interface, so that barrier may depend on the cell's width.", "r²SCAN": -1.0, "PBEsol": -0.9, "RPBE": -1.0}, {"member": "Si", "note": "For Si in place of W, with one W vacancy, at the interface: at its highest point in either direction the two sides have sheared by 0.4 Å, which one defect couldn't do to a wide interface, so that barrier may depend on the cell's width.", "r²SCAN": -1.91, "PBEsol": -1.75, "RPBE": -1.7}, {"member": "P", "r²SCAN": -3.32, "PBEsol": -2.83, "RPBE": -2.95}, {"member": "S", "note": "For S as an interstitial, or on a site beside an interstitial W atom, at the interface: at its highest point in either direction the two sides have sheared by 0.4 Å, which one defect couldn't do to a wide interface, so that barrier may depend on the cell's width.", "r²SCAN": -4.03, "PBEsol": -3.36, "RPBE": -3.48}, {"member": "Cl", "note": "For Cl as an interstitial, or on a site beside an interstitial W atom, at the interface: its highest hop along [-100] moves 4 atoms at once, by 6.9 Å in all, in a cell only 9.0 Å wide, so its barrier may depend on that width.", "r²SCAN": -4.16, "PBEsol": -3.71, "RPBE": -3.74}, {"member": "Ti", "note": "For Ti as an interstitial, or on a site beside an interstitial W atom, at the interface: at its highest point in either direction the two sides have sheared by 0.4 Å, which one defect couldn't do to a wide interface, so that barrier may depend on the cell's width.", "r²SCAN": -0.35, "PBEsol": -0.29, "RPBE": -0.31}, {"member": "Mn", "r²SCAN": -1.02, "RPBE": -0.96}, {"member": "Co", "note": "For Co as an interstitial, or on a site beside an interstitial W atom, at the interface: at its highest point in either direction the two sides have sheared by 0.4 Å, which one defect couldn't do to a wide interface, so that barrier may depend on the cell's width.", "r²SCAN": -2.28, "PBEsol": -2.63, "RPBE": -2.33}, {"member": "Ni", "note": "For Ni as an interstitial, or on a site beside an interstitial W atom, at the interface: at its highest point in either direction the two sides have sheared by 0.4 Å, which one defect couldn't do to a wide interface, so that barrier may depend on the cell's width.", "r²SCAN": -2.95, "PBEsol": -2.77, "RPBE": -2.55}, {"member": "Cu", "note": "For Cu as an interstitial, or on a site beside an interstitial W atom, at the interface: at its highest point in either direction the two sides have sheared by 0.4 Å, which one defect couldn't do to a wide interface, so that barrier may depend on the cell's width.", "r²SCAN": -2.46, "PBEsol": -2.35, "RPBE": -2.13}, {"member": "Mo", "note": "For Mo as an interstitial, or on a site beside an interstitial W atom, at the interface: at its highest point in either direction the two sides have sheared by 0.4 Å, which one defect couldn't do to a wide interface, so that barrier may depend on the cell's width. For Mo as an interstitial, or on a site beside an interstitial W atom, at the interface: its highest hop along [010] moves 3 atoms at once, by 7.4 Å in all, in a cell only 9.0 Å wide, so its barrier may depend on that width.", "r²SCAN": -0.41, "PBEsol": -0.35, "RPBE": -0.37}, {"member": "Ru", "note": "For Ru as an interstitial, or on a site beside an interstitial W atom, at the interface: at its highest point in either direction the two sides have sheared by 0.4 Å, which one defect couldn't do to a wide interface, so that barrier may depend on the cell's width. For Ru as an interstitial, or on a site beside an interstitial W atom, at the interface: its highest hop along [010] moves 3 atoms at once, by 7.1 Å in all, in a cell only 9.0 Å wide, so its barrier may depend on that width.", "r²SCAN": -1.86, "PBEsol": -1.75, "RPBE": -1.66}, {"member": "Ta", "note": "For Ta as an interstitial, or on a site beside an interstitial W atom, at the interface: at its highest point in either direction the two sides have sheared by 0.4 Å, which one defect couldn't do to a wide interface, so that barrier may depend on the cell's width. For Ta as an interstitial, or on a site beside an interstitial W atom, at the interface: its highest hop along [010] moves 3 atoms at once, by 7.6 Å in all, in a cell only 9.0 Å wide, so its barrier may depend on that width.", "r²SCAN": -0.11, "PBEsol": -0.13, "RPBE": -0.1}, {"member": "Re", "note": "For Re as an interstitial, or on a site beside an interstitial W atom, at the interface: at its highest point in either direction the two sides have sheared by 0.4 Å, which one defect couldn't do to a wide interface, so that barrier may depend on the cell's width. For Re as an interstitial, or on a site beside an interstitial W atom, at the interface: its highest hop along [-100] moves 3 atoms at once, by 7.1 Å in all, in a cell only 9.0 Å wide, so its barrier may depend on that width.", "r²SCAN": -0.51, "PBEsol": -0.43, "RPBE": -0.47}], "agreement": {"margin": 0.05, "RPBE against r²SCAN": {"on_each_member's_sign": {"agree": 21, "disagree": 0}, "on_each_pair's_order": {"agree": 205, "disagree": 2, "too_close_to_tell": 3}, "mean_difference": 0.203, "mean_absolute_difference_as_percent_of_the_mean_size": 9.0, "mean_absolute_difference_in_changes_between_members_as_percent_of_their_mean_size": 11.4}, "PBEsol against r²SCAN": {"on_each_member's_sign": {"agree": 20, "disagree": 0}, "on_each_pair's_order": {"agree": 184, "disagree": 3, "too_close_to_tell": 3}, "mean_difference": 0.152, "mean_absolute_difference_as_percent_of_the_mean_size": 8.0, "mean_absolute_difference_in_changes_between_members_as_percent_of_their_mean_size": 12.5}}}, {"quantity": "activation energy in the easiest direction less the perfect crystal's, in eV", "methods_and_checks": [{"for": ["H", "B", "C", "N", "O", "F", "Mg", "Al", "Si", "P", "S", "Cl", "Ti", "Ni", "Cu", "Mo", "Ru", "Ta", "W's own atoms", "Re"], "about": "r²SCAN forms and saddles in the DFT code, from a learned potential's search, with the other methods as single points on those structures, scaled to their own lattices. They're at 0 K, with one defect in a small periodic cell. Each activation energy counts from the lowest state in its own cell, so an interface that binds the mover can have a higher one than the crystal and still carry more. H, B, C, N and O were made to travel only as interstitials. Guests weren't tried inside the liner or cap. This sort missed its lab check, of activation energies along wires' interfaces. Differences between liners or caps were off by 0.39 eV, or 128% of their measured size. Real liners and caps are often amorphous, and ours are crystals."}, {"for": ["Mn", "Co"], "about": "r²SCAN forms and saddles in the DFT code, from a learned potential's search, with the other methods as single points on those structures, scaled to their own lattices. They're at 0 K, with one defect in a small periodic cell. Each activation energy counts from the lowest state in its own cell, so an interface that binds the mover can have a higher one than the crystal and still carry more. H, B, C, N and O were made to travel only as interstitials. Guests weren't tried inside the liner or cap. This sort missed its lab check, of activation energies along wires' interfaces. Differences between liners or caps were off by 0.39 eV, or 128% of their measured size. Real liners and caps are often amorphous, and ours are crystals."}], "members": [{"member": "H", "r²SCAN": 0.3, "PBEsol": 0.34, "RPBE": 0.3}, {"member": "B", "r²SCAN": 1.53, "PBEsol": 1.64, "RPBE": 1.4}, {"member": "C", "r²SCAN": 0.35, "PBEsol": 0.09, "RPBE": 0.33}, {"member": "N", "note": "For N on a site, at the interface: the host can rebuild around it into a structure that is 0.06 eV lower in r²SCAN, at the relaxations' settings. That was set aside, so its forms here are only metastable.", "r²SCAN": 1.61, "PBEsol": 1.61, "RPBE": 1.56}, {"member": "O", "r²SCAN": 1.59, "PBEsol": 1.44, "RPBE": 1.37}, {"member": "F", "r²SCAN": 1.26, "PBEsol": 1.06, "RPBE": 1.07}, {"member": "Mg", "r²SCAN": -1.87, "PBEsol": -1.78, "RPBE": -1.45}, {"member": "Al", "note": "For Al in place of W, with one W vacancy, at the interface: at its highest point in either direction the two sides have sheared by 0.4 Å, which one defect couldn't do to a wide interface, so that barrier may depend on the cell's width. For Al as an interstitial, or on a site beside an interstitial W atom, at the interface: at its highest point in either direction the two sides have sheared by 0.5 Å, which one defect couldn't do to a wide interface, so that barrier may depend on the cell's width.", "r²SCAN": -1.92, "PBEsol": -1.88, "RPBE": -1.53}, {"member": "Si", "note": "For Si in place of W, with one W vacancy, at the interface: at its highest point in either direction the two sides have sheared by 0.4 Å, which one defect couldn't do to a wide interface, so that barrier may depend on the cell's width.", "r²SCAN": -1.79, "PBEsol": -1.77, "RPBE": -1.57}, {"member": "P", "r²SCAN": -1.71, "PBEsol": -1.99, "RPBE": -1.69}, {"member": "S", "note": "For S as an interstitial, or on a site beside an interstitial W atom, at the interface: at its highest point in either direction the two sides have sheared by 0.4 Å, which one defect couldn't do to a wide interface, so that barrier may depend on the cell's width.", "r²SCAN": -0.66, "PBEsol": -1.2, "RPBE": -0.76}, {"member": "Cl", "note": "For Cl as an interstitial, or on a site beside an interstitial W atom, at the interface: its highest hop along [-100] moves 4 atoms at once, by 6.9 Å in all, in a cell only 9.0 Å wide, so its barrier may depend on that width.", "r²SCAN": -1.18, "PBEsol": -1.3, "RPBE": -1.26}, {"member": "Ti", "note": "For Ti as an interstitial, or on a site beside an interstitial W atom, at the interface: at its highest point in either direction the two sides have sheared by 0.4 Å, which one defect couldn't do to a wide interface, so that barrier may depend on the cell's width.", "r²SCAN": -2.3, "PBEsol": -2.3, "RPBE": -1.92}, {"member": "Mn", "r²SCAN": -2.46, "RPBE": -2.05}, {"member": "Co", "note": "For Co as an interstitial, or on a site beside an interstitial W atom, at the interface: at its highest point in either direction the two sides have sheared by 0.4 Å, which one defect couldn't do to a wide interface, so that barrier may depend on the cell's width.", "r²SCAN": -1.51, "PBEsol": -1.3, "RPBE": -1.14}, {"member": "Ni", "note": "For Ni as an interstitial, or on a site beside an interstitial W atom, at the interface: at its highest point in either direction the two sides have sheared by 0.4 Å, which one defect couldn't do to a wide interface, so that barrier may depend on the cell's width.", "r²SCAN": -1.14, "PBEsol": -1.09, "RPBE": -0.92}, {"member": "Cu", "note": "For Cu as an interstitial, or on a site beside an interstitial W atom, at the interface: at its highest point in either direction the two sides have sheared by 0.4 Å, which one defect couldn't do to a wide interface, so that barrier may depend on the cell's width.", "r²SCAN": -1.41, "PBEsol": -1.27, "RPBE": -1.16}, {"member": "Mo", "note": "For Mo as an interstitial, or on a site beside an interstitial W atom, at the interface: at its highest point in either direction the two sides have sheared by 0.4 Å, which one defect couldn't do to a wide interface, so that barrier may depend on the cell's width. For Mo as an interstitial, or on a site beside an interstitial W atom, at the interface: its highest hop along [010] moves 3 atoms at once, by 7.4 Å in all, in a cell only 9.0 Å wide, so its barrier may depend on that width.", "r²SCAN": -1.82, "PBEsol": -1.81, "RPBE": -1.46}, {"member": "Ru", "note": "For Ru as an interstitial, or on a site beside an interstitial W atom, at the interface: at its highest point in either direction the two sides have sheared by 0.4 Å, which one defect couldn't do to a wide interface, so that barrier may depend on the cell's width. For Ru as an interstitial, or on a site beside an interstitial W atom, at the interface: its highest hop along [010] moves 3 atoms at once, by 7.1 Å in all, in a cell only 9.0 Å wide, so its barrier may depend on that width.", "r²SCAN": -1.2, "PBEsol": -1.11, "RPBE": -0.9}, {"member": "Ta", "note": "For Ta as an interstitial, or on a site beside an interstitial W atom, at the interface: at its highest point in either direction the two sides have sheared by 0.4 Å, which one defect couldn't do to a wide interface, so that barrier may depend on the cell's width. For Ta as an interstitial, or on a site beside an interstitial W atom, at the interface: its highest hop along [010] moves 3 atoms at once, by 7.6 Å in all, in a cell only 9.0 Å wide, so its barrier may depend on that width.", "r²SCAN": -1.88, "PBEsol": -1.84, "RPBE": -1.51}, {"member": "W's own atoms", "r²SCAN": -2.13, "PBEsol": -1.72, "RPBE": -1.84}, {"member": "Re", "note": "For Re as an interstitial, or on a site beside an interstitial W atom, at the interface: at its highest point in either direction the two sides have sheared by 0.4 Å, which one defect couldn't do to a wide interface, so that barrier may depend on the cell's width. For Re as an interstitial, or on a site beside an interstitial W atom, at the interface: its highest hop along [-100] moves 3 atoms at once, by 7.1 Å in all, in a cell only 9.0 Å wide, so its barrier may depend on that width.", "r²SCAN": -1.56, "PBEsol": -1.55, "RPBE": -1.25}], "agreement": {"margin": 0.05, "RPBE against r²SCAN": {"on_each_member's_sign": {"agree": 22, "disagree": 0}, "on_each_pair's_order": {"agree": 206, "disagree": 9, "too_close_to_tell": 16}, "mean_difference": 0.16, "mean_absolute_difference_as_percent_of_the_mean_size": 15.4, "mean_absolute_difference_in_changes_between_members_as_percent_of_their_mean_size": 17.2}, "PBEsol against r²SCAN": {"on_each_member's_sign": {"agree": 21, "disagree": 0}, "on_each_pair's_order": {"agree": 179, "disagree": 13, "too_close_to_tell": 18}, "mean_difference": -0.0138, "mean_absolute_difference_as_percent_of_the_mean_size": 9.1, "mean_absolute_difference_in_changes_between_members_as_percent_of_their_mean_size": 14.5}}}, {"quantity": "activation energy of that mover's dilute flux in the easiest direction less the perfect crystal's, in eV (with the segregation energy counted)", "methods_and_checks": [{"for": ["H", "B", "C", "N", "O", "F", "Mg", "Al", "Si", "P", "S", "Cl", "Ti", "Ni", "Cu", "Mo", "Ru", "Ta", "Re"], "about": "r²SCAN forms and saddles in the DFT code, from a learned potential's search, with the other methods as single points on those structures, scaled to their own lattices. They're at 0 K, with one defect in a small periodic cell. Each activation energy counts from the lowest state in its own cell, so an interface that binds the mover can have a higher one than the crystal and still carry more. H, B, C, N and O were made to travel only as interstitials. Guests weren't tried inside the liner or cap. This sort missed its lab check, of activation energies along wires' interfaces. Differences between liners or caps were off by 0.39 eV, or 128% of their measured size. Real liners and caps are often amorphous, and ours are crystals."}, {"for": ["Mn", "Co"], "about": "r²SCAN forms and saddles in the DFT code, from a learned potential's search, with the other methods as single points on those structures, scaled to their own lattices. They're at 0 K, with one defect in a small periodic cell. Each activation energy counts from the lowest state in its own cell, so an interface that binds the mover can have a higher one than the crystal and still carry more. H, B, C, N and O were made to travel only as interstitials. Guests weren't tried inside the liner or cap. This sort missed its lab check, of activation energies along wires' interfaces. Differences between liners or caps were off by 0.39 eV, or 128% of their measured size. Real liners and caps are often amorphous, and ours are crystals."}], "members": [{"member": "H", "r²SCAN": -0.92, "PBEsol": -0.84, "RPBE": -0.85}, {"member": "B", "r²SCAN": -2.66, "PBEsol": -2.54, "RPBE": -2.4}, {"member": "C", "r²SCAN": -2.35, "PBEsol": -2.45, "RPBE": -2.13}, {"member": "N", "note": "For N on a site, at the interface: the host can rebuild around it into a structure that is 0.06 eV lower in r²SCAN, at the relaxations' settings. That was set aside, so its forms here are only metastable.", "r²SCAN": -1.79, "PBEsol": -1.65, "RPBE": -1.59}, {"member": "O", "r²SCAN": -2.37, "PBEsol": -2.28, "RPBE": -2.27}, {"member": "F", "r²SCAN": -3.92, "PBEsol": -3.82, "RPBE": -3.78}, {"member": "Mg", "r²SCAN": -3.19, "PBEsol": -3.05, "RPBE": -2.74}, {"member": "Al", "note": "For Al in place of W, with one W vacancy, at the interface: at its highest point in either direction the two sides have sheared by 0.4 Å, which one defect couldn't do to a wide interface, so that barrier may depend on the cell's width. For Al as an interstitial, or on a site beside an interstitial W atom, at the interface: at its highest point in either direction the two sides have sheared by 0.5 Å, which one defect couldn't do to a wide interface, so that barrier may depend on the cell's width.", "r²SCAN": -2.92, "PBEsol": -2.78, "RPBE": -2.53}, {"member": "Si", "note": "For Si in place of W, with one W vacancy, at the interface: at its highest point in either direction the two sides have sheared by 0.4 Å, which one defect couldn't do to a wide interface, so that barrier may depend on the cell's width.", "r²SCAN": -3.7, "PBEsol": -3.51, "RPBE": -3.27}, {"member": "P", "r²SCAN": -5.02, "PBEsol": -4.82, "RPBE": -4.64}, {"member": "S", "note": "For S as an interstitial, or on a site beside an interstitial W atom, at the interface: at its highest point in either direction the two sides have sheared by 0.4 Å, which one defect couldn't do to a wide interface, so that barrier may depend on the cell's width.", "r²SCAN": -4.68, "PBEsol": -4.56, "RPBE": -4.24}, {"member": "Cl", "note": "For Cl as an interstitial, or on a site beside an interstitial W atom, at the interface: its highest hop along [-100] moves 4 atoms at once, by 6.9 Å in all, in a cell only 9.0 Å wide, so its barrier may depend on that width.", "r²SCAN": -5.33, "PBEsol": -5.02, "RPBE": -5.0}, {"member": "Ti", "note": "For Ti as an interstitial, or on a site beside an interstitial W atom, at the interface: at its highest point in either direction the two sides have sheared by 0.4 Å, which one defect couldn't do to a wide interface, so that barrier may depend on the cell's width.", "r²SCAN": -2.65, "PBEsol": -2.59, "RPBE": -2.23}, {"member": "Mn", "r²SCAN": -3.48, "RPBE": -3.01}, {"member": "Co", "note": "For Co as an interstitial, or on a site beside an interstitial W atom, at the interface: at its highest point in either direction the two sides have sheared by 0.4 Å, which one defect couldn't do to a wide interface, so that barrier may depend on the cell's width.", "r²SCAN": -3.79, "PBEsol": -3.93, "RPBE": -3.47}, {"member": "Ni", "note": "For Ni as an interstitial, or on a site beside an interstitial W atom, at the interface: at its highest point in either direction the two sides have sheared by 0.4 Å, which one defect couldn't do to a wide interface, so that barrier may depend on the cell's width.", "r²SCAN": -4.09, "PBEsol": -3.86, "RPBE": -3.47}, {"member": "Cu", "note": "For Cu as an interstitial, or on a site beside an interstitial W atom, at the interface: at its highest point in either direction the two sides have sheared by 0.4 Å, which one defect couldn't do to a wide interface, so that barrier may depend on the cell's width.", "r²SCAN": -3.87, "PBEsol": -3.63, "RPBE": -3.3}, {"member": "Mo", "note": "For Mo as an interstitial, or on a site beside an interstitial W atom, at the interface: at its highest point in either direction the two sides have sheared by 0.4 Å, which one defect couldn't do to a wide interface, so that barrier may depend on the cell's width. For Mo as an interstitial, or on a site beside an interstitial W atom, at the interface: its highest hop along [010] moves 3 atoms at once, by 7.4 Å in all, in a cell only 9.0 Å wide, so its barrier may depend on that width.", "r²SCAN": -2.23, "PBEsol": -2.16, "RPBE": -1.83}, {"member": "Ru", "note": "For Ru as an interstitial, or on a site beside an interstitial W atom, at the interface: at its highest point in either direction the two sides have sheared by 0.4 Å, which one defect couldn't do to a wide interface, so that barrier may depend on the cell's width. For Ru as an interstitial, or on a site beside an interstitial W atom, at the interface: its highest hop along [010] moves 3 atoms at once, by 7.1 Å in all, in a cell only 9.0 Å wide, so its barrier may depend on that width.", "r²SCAN": -3.05, "PBEsol": -2.86, "RPBE": -2.56}, {"member": "Ta", "note": "For Ta as an interstitial, or on a site beside an interstitial W atom, at the interface: at its highest point in either direction the two sides have sheared by 0.4 Å, which one defect couldn't do to a wide interface, so that barrier may depend on the cell's width. For Ta as an interstitial, or on a site beside an interstitial W atom, at the interface: its highest hop along [010] moves 3 atoms at once, by 7.6 Å in all, in a cell only 9.0 Å wide, so its barrier may depend on that width.", "r²SCAN": -1.98, "PBEsol": -1.97, "RPBE": -1.61}, {"member": "Re", "note": "For Re as an interstitial, or on a site beside an interstitial W atom, at the interface: at its highest point in either direction the two sides have sheared by 0.4 Å, which one defect couldn't do to a wide interface, so that barrier may depend on the cell's width. For Re as an interstitial, or on a site beside an interstitial W atom, at the interface: its highest hop along [-100] moves 3 atoms at once, by 7.1 Å in all, in a cell only 9.0 Å wide, so its barrier may depend on that width.", "r²SCAN": -2.06, "PBEsol": -1.98, "RPBE": -1.72}], "agreement": {"margin": 0.05, "RPBE against r²SCAN": {"on_each_member's_sign": {"agree": 21, "disagree": 0}, "on_each_pair's_order": {"agree": 200, "disagree": 2, "too_close_to_tell": 8}, "mean_difference": 0.353, "mean_absolute_difference_as_percent_of_the_mean_size": 11.2, "mean_absolute_difference_in_changes_between_members_as_percent_of_their_mean_size": 12.8}, "PBEsol against r²SCAN": {"on_each_member's_sign": {"agree": 20, "disagree": 0}, "on_each_pair's_order": {"agree": 182, "disagree": 3, "too_close_to_tell": 5}, "mean_difference": 0.114, "mean_absolute_difference_as_percent_of_the_mean_size": 4.4, "mean_absolute_difference_in_changes_between_members_as_percent_of_their_mean_size": 8.9}}}]}